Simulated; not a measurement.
{"material": "P6₃mc MgTe(11-20) on Pnma Ba₃GeO(010)", "family": "junctions of semiconductors and insulators", "design": {"substrate": "Ba3GeO", "film": "MgTe", "fit": 1}, "method": "One abrupt interface between two stoichiometric slabs in vacuum, at 0 K, with the film strained to the substrate. Each crystal was relaxed beforehand in r²SCAN+rVV10 in VASP. The learned potential PET-MAD ranked its faces and endings, and with D3 chose the arrangement, and but for a ferromagnet set the film's thinning and inner displacements and each slab's far face, which DFT holds as they are. r²SCAN+rVV10 in our DFT code (PAW, 480 eV, dipole correction) relaxed up to 6 Å on each side of the interface, and the same atoms of each slab alone, for up to three pairs of endings. The values are those of the pair with the highest work of separation less what its two cuts cost in the potential. Band edges are those of the unstrained bulk crystals in HSE06, plus any spin–orbit shift from r²SCAN in VASP, lined up by the atoms' potentials in each slab's middle, and followed to the interface along any field there.", "check_against_measurements": {"summary": "The valence offsets were compared with published measurements on 103 pairs, whatever face was measured, and the conduction offsets on 40, many of them derived from measured gaps. They were 0.91 and 0.93 eV off (root mean square). Half of the valence offsets were within 0.38 eV, but 19 missed by over 1 eV, and the worst by 3.9 eV. Sorted afterwards, those with a face that is said to be made neutral by a partly filled plane, or with a warning of a field, did no better than predicting no change, and those with a gap of over 6 eV were about 1.2 eV off. The work and the dipole are unchecked. About a fifth of the library was added after this comparison: most of its magnets, ordered alloys and semimetals, every crystal of over 24 atoms, and those with Pr, Nd or a noble gas.", "properties": {"valence offset": {"bar": "missed, with a mean error in a change of 0.92 eV, against a bar of 0.35 and 1.76 for predicting no change", "least_change_taken_as_resolved": "0.95 eV"}, "conduction offset": {"bar": "missed, with a mean error in a change of 0.70 eV, against a bar of 0.35 and 1.42 for predicting no change", "least_change_taken_as_resolved": "0.95 eV"}}}, "known_limit": "An outer plane is only partly filled on Ba₃GeO(010) (which keeps O of a plane of O₂). Such a face's bare levels may be far from a real surface's, and so may the line-up where the crystals hardly bond. The comparison with measurements didn't count these among its partly filled polar planes.", "warnings": ["Nothing tests whether the two crystals would react, or whether this interface could be grown. Other faces, endings or oxygen contents can give very different values."], "caution": "Some of these results are doubtful; see the notes after them.", "substrate": {"formula": "Ba3GeO", "space_group": "Pnma", "lattice_lengths_A": [7.586, 10.701, 7.507], "face": "(010)", "cells_in_the_ending": 1, "outer_planes_before_relaxing": "O, Ba₂ at 0.4 Å, Ba₂Ge₂ at 2.7 Å", "hse06_gap_eV": 0.58, "spin_orbit_coupling_included": true, "bare_ionisation_energy_eV": 1.96, "bare_electron_affinity_eV": 1.38}, "film": {"formula": "MgTe", "space_group": "P6_3mc", "lattice_lengths_A": [4.554, 4.554, 7.436], "face": "(11-20)", "cells_in_the_ending": 1, "outer_planes_before_relaxing": "Mg₂Te₂, Mg₂Te₂ at 2.3 Å", "hse06_gap_eV": 3.11, "spin_orbit_coupling_included": true, "bare_ionisation_energy_eV": 6.14, "bare_electron_affinity_eV": 3.03}, "fit": "1 cell of MgTe(11-20) on 1 of Ba₃GeO(010), with [0001] along [001], in 57.0 Å² and 82 atoms; the film is strained by +1.0% and −3.8% in the plane and +1.7% along its normal", "values": {"valence_offset_eV": -2.8, "conduction_offset_eV": -0.27, "work_of_separation_J_per_m2": 0.86, "shortest_distance_across_A": 1.9, "interface_dipole_eV": 1.38, "alignment": "staggered (type II), with the lower conduction edge in MgTe and the higher valence edge in Ba₃GeO"}, "standard_errors": {}, "definitions": {"valence_offset_eV": "The film's valence edge less the substrate's.", "conduction_offset_eV": "The film's conduction edge less the substrate's.", "work_of_separation_J_per_m2": "The energy to part the interface into two relaxed slabs, with the film still strained.", "shortest_distance_across_A": "The shortest distance between an atom of the substrate and one of the film.", "interface_dipole_eV": "How far joining raises the film's levels against the substrate's, from where a common vacuum level puts them."}, "search": ["the learned potential PET-MAD, with D3's dispersion, relaxed 32 placings, and has a work of separation of 0.90 J/m² for this one", "Ba₃GeO ends, before relaxing and in one cell of its face, in O, Ba₂ at 0.4 Å, Ba₂Ge₂ at 2.7 Å", "MgTe ends, before relaxing and in one cell of its face, in Mg₂Te₂, Mg₂Te₂ at 2.3 Å"], "other_endings": [], "bonding": "shortest distance across 1.90 Å (Mg–O, the film's atom first); contacts within 1.17 times their covalent radii and 0.7 Å of both atoms' shortest: Mg–O 1.8 per nm² at 1.90 Å, Te–Ba 7.0 per nm² at 3.52–4.03 Å, Mg–Ba 1.8 per nm² at 3.93 Å", "structure": {"cell_A": [[7.507, 0.0, 0.0], [0.0, 7.586, 0.0], [0.0, 0.0, 60.48]], "symbols": "O Ba Ba Ba Ba Ge Ge Ba Ba O O Ba Ba Ba Ba Ge Ge Ba Ba O O Ba Ba Ba Ba Ge Ge Ba Ba O O Ba Ba Ba Ba Ge Ge Ba Ba O O Ba Ba Ba Ba Ge Ge Ba Ba O Mg Mg Te Te Mg Mg Te Te Mg Mg Te Te Mg Mg Te Te Mg Mg Te Te Mg Mg Te Te Mg Mg Te Te Mg Mg Te Te", "substrate_atoms": 50, "positions_from_the_learned_potential_A": [[4.15, 3.68, 7.85], [5.69, 5.38, 8.02], [5.2, 1.67, 7.91], [0.66, 0.15, 10.17], [2.91, 3.92, 9.99], [7.21, 3.42, 10.15], [3.86, 7.31, 10.24], [5.33, 1.65, 12.4], [5.84, 5.4, 12.37], [0.06, 7.57, 12.73], [3.68, 3.78, 12.82], [2.14, 5.96, 13.22], [1.61, 2.16, 13.22], [6.97, 7.48, 15.49], [4.3, 3.69, 15.49], [0.07, 4.03, 15.49], [3.68, 0.24, 15.49], [1.61, 2.16, 17.76], [2.14, 5.96, 17.76], [3.75, 3.79, 18.17], [0.0, 0.0, 18.17], [5.9, 5.42, 18.57], [5.36, 1.63, 18.57], [0.54, 0.11, 20.84], [3.21, 3.9, 20.84], [7.44, 3.56, 20.84], [3.82, 7.35, 20.84], [5.36, 1.63, 23.12], [5.9, 5.42, 23.12], [0.0, 0.0, 23.52], [3.75, 3.79, 23.52], [2.14, 5.96, 23.92], [1.61, 2.16, 23.92], [6.97, 7.48, 26.19], [4.3, 3.69, 26.19], [0.07, 4.03, 26.19], [3.68, 0.24, 26.19], [1.61, 2.16, 28.47], [2.14, 5.96, 28.47], [3.68, 3.79, 28.85], [0.07, 7.57, 28.93], [5.8, 5.45, 29.27], [5.32, 1.68, 29.3], [0.69, 0.18, 31.49], [2.9, 3.91, 31.83], [7.26, 3.44, 31.39], [3.9, 7.35, 31.47], [5.3, 1.68, 33.99], [5.8, 5.39, 33.53], [4.04, 3.73, 34.21], [3.09, 0.92, 51.92], [6.84, 2.57, 51.92], [0.56, 0.27, 52.63], [4.31, 3.22, 52.63], [3.5, 4.24, 50.2], [7.25, 6.83, 50.2], [0.67, 4.2, 50.12], [4.43, 6.87, 50.12], [3.44, 0.46, 47.81], [7.2, 3.01, 47.81], [0.65, 0.43, 47.81], [4.41, 3.05, 47.81], [3.44, 4.25, 45.49], [7.2, 6.81, 45.5], [0.65, 4.22, 45.5], [4.41, 6.84, 45.5], [3.44, 0.46, 43.18], [7.2, 3.01, 43.18], [0.65, 0.43, 43.18], [4.41, 3.05, 43.18], [3.44, 4.19, 40.83], [7.2, 6.73, 40.99], [0.63, 4.13, 40.77], [4.42, 6.79, 40.89], [3.47, 0.47, 38.65], [7.12, 2.87, 38.5], [0.69, 0.34, 38.66], [4.32, 3.1, 38.36], [3.27, 4.23, 35.9], [6.85, 6.09, 37.22], [0.46, 3.92, 36.01], [4.36, 6.83, 36.33]], "relaxed_positions_A": [[4.15, 3.68, 7.85], [5.69, 5.38, 8.02], [5.2, 1.67, 7.91], [0.66, 0.15, 10.17], [2.91, 3.92, 9.99], [7.21, 3.42, 10.15], [3.86, 7.31, 10.24], [5.33, 1.65, 12.4], [5.84, 5.4, 12.37], [0.06, 7.57, 12.73], [3.68, 3.78, 12.82], [2.14, 5.96, 13.22], [1.61, 2.16, 13.22], [6.97, 7.48, 15.49], [4.3, 3.69, 15.49], [0.07, 4.03, 15.49], [3.68, 0.24, 15.49], [1.61, 2.16, 17.76], [2.14, 5.96, 17.76], [3.75, 3.79, 18.17], [0.0, 0.0, 18.17], [5.9, 5.42, 18.57], [5.36, 1.63, 18.57], [0.54, 0.11, 20.84], [3.21, 3.9, 20.84], [7.44, 3.56, 20.84], [3.82, 7.35, 20.84], [5.36, 1.63, 23.12], [5.9, 5.42, 23.12], [0.0, 0.0, 23.52], [3.75, 3.79, 23.52], [2.14, 5.96, 23.92], [1.61, 2.16, 23.92], [6.97, 7.48, 26.19], [4.3, 3.69, 26.19], [0.07, 4.03, 26.19], [3.68, 0.24, 26.19], [1.61, 2.16, 28.47], [2.14, 5.96, 28.47], [3.68, 3.8, 28.91], [0.07, 7.57, 28.97], [5.82, 5.45, 29.26], [5.35, 1.69, 29.31], [0.68, 0.13, 31.49], [2.94, 3.87, 31.75], [7.28, 3.45, 31.43], [3.92, 7.38, 31.51], [5.3, 1.71, 33.95], [5.8, 5.39, 33.5], [4.02, 3.74, 34.21], [3.08, 0.91, 51.95], [6.83, 2.57, 51.96], [0.55, 0.26, 52.67], [4.3, 3.22, 52.67], [3.49, 4.24, 50.23], [7.24, 6.82, 50.24], [0.66, 4.19, 50.16], [4.42, 6.87, 50.16], [3.44, 0.46, 47.85], [7.19, 3.01, 47.85], [0.65, 0.42, 47.85], [4.4, 3.04, 47.85], [3.44, 4.25, 45.53], [7.19, 6.8, 45.53], [0.65, 4.22, 45.53], [4.4, 6.84, 45.53], [3.44, 0.46, 43.22], [7.19, 3.01, 43.22], [0.65, 0.42, 43.22], [4.4, 3.04, 43.22], [3.43, 4.19, 40.82], [7.2, 6.73, 40.98], [0.61, 4.12, 40.83], [4.41, 6.8, 40.93], [3.48, 0.48, 38.64], [7.1, 2.89, 38.5], [0.67, 0.35, 38.68], [4.3, 3.11, 38.39], [3.23, 4.26, 35.85], [6.79, 6.08, 37.24], [0.43, 3.93, 36.04], [4.33, 6.84, 36.35]], "largest_force_eV_per_A": 0.017}, "notes_on_the_results": {"warnings": ["The interface has rearranged, moving an atom of Mg in MgTe by 1.3 Å. The work includes that, and another search could end elsewhere."]}, "run_times": ["structure search with the learned potential PET-MAD and D3 (82 atoms): 110 s on 16 vCPUs (AMD EPYC).", "r²SCAN+rVV10 potentials and edges of a bulk crystal in our DFT code, 2 runs (4 to 20 atoms): 13 to 20 s each on 16 vCPUs (AMD EPYC, Intel Xeon).", "HSE06 band edges of a bulk crystal in our DFT code (20 atoms): 7 s on 60 vCPUs (AMD EPYC).", "HSE06 band edges of a bulk crystal in our DFT code (4 atoms): 11 s on 16 vCPUs (AMD EPYC).", "r²SCAN+rVV10 relaxation of a slab in our DFT code, 3 runs (32 to 82 atoms): 23 to 312 s each on 16 vCPUs (AMD EPYC, Intel Xeon).", "r²SCAN+rVV10 single point of a slab in our DFT code, 2 runs (32 to 82 atoms): 24 to 572 s each on 16 vCPUs (AMD EPYC).", "r²SCAN+rVV10 single point of a slab in our DFT code (50 atoms): 178 s on 16 vCPUs (AMD EPYC)."]}